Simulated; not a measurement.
{"series": "Competing phases: perovskite SrTiO₃ with 2 La for Sr in 8 formula units, made neutral, with its cations in a quasi-random order, stress-free", "what_changes": "what makes it neutral", "about": "These values are gathered from the members' own records, and the series may have further members that aren't given here. A pair of members is compared in the methods that have both. The methods disagree on it if two put it in opposite orders, each by more than any stated margin, and it's otherwise too close to tell if one is within that margin. Signs are counted likewise. A percentage is null where the mean size is within the margin. Agreement between methods doesn't show that they're right.", "quantities": [{"quantity": "its energy over the compounds into which it could split, in meV per formula unit", "methods_and_checks": ["DFT in VASP at 0 K, in small ordered cells, from structures that the learned potential PET-MAD proposed. Each functional has its own relaxations, but for HSE06, which is on the r²SCAN+rVV10 structures. For such cells it has no check against measurements. A doped cell is one arrangement in one shape of cell, either of which can decide the sign of a change."], "members": [{"member": "2 Al for Ti", "note": "As the cell repeats, its added La and Al atoms form endless rows of sites under 4 Å apart.", "r²SCAN+rVV10": 40.6, "PBEsol": 28.7, "LDA": 25.3, "HSE06": 37.2}, {"member": "2 Ga for Ti", "note": "As the cell repeats, its added La and Ga atoms form endless rows of sites under 4 Å apart.", "r²SCAN+rVV10": 7.9, "PBEsol": 6.1, "LDA": -0.1, "HSE06": 13.1}, {"member": "2 Sc for Ti", "note": "As the cell repeats, its added La and Sc atoms form endless rows of sites under 4 Å apart.", "r²SCAN+rVV10": 59.1, "PBEsol": 52.1, "LDA": 56.2, "HSE06": 58.4}], "agreement": {"margin": 1.5, "all methods": {"on_each_member's_sign": {"agree": 2, "disagree": 0, "too_close_to_tell": 1}, "on_each_pair's_order": {"agree": 3, "disagree": 0}}, "PBEsol against r²SCAN+rVV10": {"on_each_member's_sign": {"agree": 3, "disagree": 0}, "on_each_pair's_order": {"agree": 3, "disagree": 0}, "mean_difference": -6.9, "mean_absolute_difference_as_percent_of_the_mean_size": 19.2, "mean_absolute_difference_in_changes_between_members_as_percent_of_their_mean_size": 19.7}, "LDA against r²SCAN+rVV10": {"on_each_member's_sign": {"agree": 2, "disagree": 0, "too_close_to_tell": 1}, "on_each_pair's_order": {"agree": 3, "disagree": 0}, "mean_difference": -8.73, "mean_absolute_difference_as_percent_of_the_mean_size": 24.3, "mean_absolute_difference_in_changes_between_members_as_percent_of_their_mean_size": 24.2}, "HSE06 against r²SCAN+rVV10": {"on_each_member's_sign": {"agree": 3, "disagree": 0}, "on_each_pair's_order": {"agree": 3, "disagree": 0}, "mean_difference": 0.367, "mean_absolute_difference_as_percent_of_the_mean_size": 8.6, "mean_absolute_difference_in_changes_between_members_as_percent_of_their_mean_size": 16.8}}}]}